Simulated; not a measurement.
{"formula": "Zn4P6N12Te", "space_group": "I-43m", "property": "band gap", "method": {"name": "HSE06, without phonons or spin–orbit coupling, but for the values that name the coupling", "program": "dft"}, "notes": ["HSE06's band edges were sought on its k-mesh, at points where the ground state's bands lie at or near their edges, and where its own levels pointed to a narrower gap. So a place that symmetry doesn't fix is usually taken from those bands, and is only rough.", "The change that spin–orbit coupling makes to the gap is from HSE06 made self-consistent with it.", "Coordinates of k are in the reciprocal axes of the conventional cell."], "values": {"band_gap_eV": 5.8, "gap_type": "indirect", "valence_top_at": "N", "conduction_bottom_at": "near k = (0.06, 0.06, 0)", "least_direct_gap_eV": 5.87, "least_direct_gap_at": "near k = (0.06, 0.06, 0)", "band_gap_with_spin_orbit_eV": 5.64, "least_direct_gap_with_spin_orbit_eV": 5.72}, "structure": {"cell": {"a": 8.3}, "sites": [["Zn", "8c", 0.1804, 0.1804, 0.1804], ["P", "12d", 0.25, 0.5, 0], ["N", "24g", 0.1423, 0.1423, 0.4172], ["Te", "2a", 0, 0, 0]], "relaxed_in": "r²SCAN", "starting_structure": "a guess, made by putting other elements into another crystal's structure, and relaxing or resizing it with learned potentials"}, "ground_state": {"method": "r²SCAN", "program": "dft", "energy_above_hull_meV_per_atom": 0, "band_gap_eV": 5.0, "band_gap_with_spin_orbit_eV": 4.87, "magnetic_order": "none"}, "notes_on_the_results": {"on_the_method": {"known_error": "In our tests on crystals other than halides to which it gave 4 to 6 eV, HSE06 missed 14 measured band gaps by 0.4 eV on average, nearly always too narrow, and 28 edges of absorption by as much, either way."}}, "run_times": {"this_property": ["HSE06 single point with band energies, 2 runs (23 atoms, 3×3×3 k-mesh): 31 s (bands at 3 k-points) and 38 s (bands at 6 k-points) on 16 vCPUs (AMD EPYC).", "HSE06+SOC single point with band energies (23 atoms, 3×3×3 k-mesh, bands at 3 k-points): 2.3 min on 32 vCPUs (AMD EPYC).", "Together these used 91 vCPU-minutes."]}}